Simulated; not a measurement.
{"property": "wetting of a surface by a metal: the energies of its first pseudomorphic layers", "metal": "Nb", "substrate": "Au(110)", "series": ["Whole layers on Au(110), by the metal", "Whole layers of Nb, by the substrate"], "slab": "The slab was cut from the bulk crystal, and its lowest 3 atoms are held. Its cell has 11 atoms.", "method": "Plane-wave PAW DFT, with a dipole correction, a 17×12 k-mesh shifted off Γ and 0.15 eV of Gaussian smearing, from which the energies are extrapolated to none. r²SCAN+rVV10 (cutoff 450 eV) chose the structures. PBEsol (420 eV), rev-vdW-DF2 (420 eV) and RPBE (420 eV) relaxed those again wherever they give a value, with no wider search. Each of these has its own lattice constant. In the DFT code each final energy had a search for lower electronic states with collinear spins, which doesn't try every magnetic order. There is no spin–orbit, zero-point or thermal term, and no vibrations were calculated. The free atom is in each method's lowest state, which needn't be the real atom's.", "search": "Each layer has one atom in the face's smallest cell. It was relaxed from each deep hollow of the best stack so far. The stacks of two and three were also built whole on the clean slab, with each layer in either of its two deepest places, and relaxed. Each method then relaxed the best again from a shifted start with no symmetry, while the other places may be saddles. The buried layer began as the first, with its atom and the substrate's top one swapped. The face's smallest cell allows nothing with a longer period, such as a slightly denser or looser layer, a dislocation, a ripple, or an alloy or antiferromagnetic order within a layer, any of which could lie lower. The clean face is unreconstructed too, which favours wetting where the real one reconstructs.", "definitions": "A layer's energy is the best stack's with it less the best without it, for each atom, over the unstrained bulk metal. If the first is negative, a whole layer is lower than large islands on this bare surface, so the metal wets it in equilibrium. If it's positive, this pseudomorphic layer alone doesn't wet.", "known_errors": "This method missed our own mark against measurements. In r²SCAN+rVV10 the first layer's sign gave the observed growth in 29 of 35 pairs, and wrongly said 'wets' in 1 and 'does not wet' in 5, while guessing that metals alone are wetted gets 29. Most of the latter misses are cobalt's. Real growth needn't be in equilibrium, and no nitride or carbide was among those pairs. On twelve of their own faces, metals' layers, which should be zero, were within 0.04 eV of it (about 1% of their cohesive energies). The smallest cell can hold a layer that isn't stable. ", "doubts": ["Some of these results are doubtful; see the notes after them."], "layers'_energies_over_the_bulk_metal_eV": {"layer 1": {"r²SCAN+rVV10": 1.03, "PBEsol": 1.04, "rev-vdW-DF2": 1.07, "RPBE": 1.23}, "layer 2": {"r²SCAN+rVV10": 0.05, "PBEsol": 0.08, "rev-vdW-DF2": 0.1, "RPBE": 0.11}, "layer 3": {"r²SCAN+rVV10": -0.03, "PBEsol": -0.05, "rev-vdW-DF2": -0.09, "RPBE": -0.11}}, "agreement_on_the_sign": {"layer 1": "all 4 methods agree", "layer 2": "all 4 methods agree", "layer 3": "too close to tell, as a value is within 0.04 eV of zero"}, "first_layer's_change_of_the_surface_energy_J_per_m2": {"r²SCAN+rVV10": 1.39, "PBEsol": 1.41, "rev-vdW-DF2": 1.42, "RPBE": 1.58}, "first_layer's_binding_against_free_atoms_eV": {"r²SCAN+rVV10": 5.73, "PBEsol": 6.66, "rev-vdW-DF2": 6.27, "RPBE": 5.15}, "first_layer_buried_under_the_substrate's_top_layer_over_lying_on_it_eV": {"r²SCAN+rVV10": -1.11, "PBEsol": -1.17, "rev-vdW-DF2": -1.15, "RPBE": -1.16}, "free_atom's_unpaired_electrons": {"r²SCAN+rVV10": 5.0, "PBEsol": 5.0, "rev-vdW-DF2": 5.0, "RPBE": 5.0}, "bulk_metal_cohesive_energy_eV": {"r²SCAN+rVV10": 6.76, "PBEsol": 7.7, "rev-vdW-DF2": 7.34, "RPBE": 6.39}, "in_r²SCAN+rVV10": {"surface_cell_ang": [[2.9, 0.0], [0.0, 4.101]], "bulk_metal": "bcc, with a = 3.294 Å", "principal_strains_of_the_layers_percent": {"against fcc (110) at the same volume per atom": [-1.2, -1.2]}, "clean_slab": {"work_function_eV": 4.99}, "with 1 layer": {"neighbours_beneath_from_the_first_layer_up": ["1 Au at 2.76 Å and 4 Au at 2.77 Å, and straight above Au at a depth of 2.76 Å"], "bader_charges_from_the_first_layer_up_e": [0.93], "Hirshfeld_moments_from_the_first_layer_up_muB": [1.05], "top_layer's_d_band_centre_within_-10_to_8_eV_of_the_Fermi_level_eV": 0.07, "work_function_eV": 4.15, "atoms_ang": ["Au 0.000 0.000 2.000", "Au 1.450 2.050 3.450", "Au 0.000 0.000 4.900", "Au 1.450 2.050 6.350", "Au 0.000 0.000 7.809", "Au 1.450 2.050 9.254", "Au 0.000 0.000 10.714", "Au 1.450 2.050 12.165", "Au 0.000 0.000 13.627", "Au 1.450 2.050 15.088", "Au 0.000 0.000 16.682", "Nb 1.450 2.050 17.847"]}, "with 2 layers": {"neighbours_beneath_from_the_first_layer_up": ["4 Au at 2.89 Å and 1 Au at 2.91 Å, and straight above Au at a depth of 2.91 Å", "1 Au at 2.88 Å and 4 Nb at 2.90 Å, and straight above Au at a depth of 2.88 Å"], "bader_charges_from_the_first_layer_up_e": [0.64, 0.12], "Hirshfeld_moments_from_the_first_layer_up_muB": [-0.11, 0.4], "top_layer's_d_band_centre_within_-10_to_8_eV_of_the_Fermi_level_eV": 0.66, "work_function_eV": 3.72, "atoms_ang": ["Au 0.000 0.000 2.000", "Au 1.450 2.050 3.450", "Au 0.000 0.000 4.900", "Au 1.450 2.050 6.350", "Au 0.000 0.000 7.812", "Au 1.450 2.051 9.252", "Au 0.000 0.001 10.718", "Au 1.450 2.051 12.161", "Au 0.000 0.001 13.627", "Au 1.450 2.052 15.090", "Au 0.000 0.002 16.568", "Nb 1.450 2.052 17.998", "Nb 2.900 4.102 19.447"]}, "with 3 layers": {"neighbours_beneath_from_the_first_layer_up": ["2 Au at 2.85 Å and 3 Au at 2.90 Å, and straight above Au at a depth of 2.90 Å", "2 Nb at 2.69 Å and 1 Au at 2.92 Å", "2 Nb at 2.63 Å and 1 Nb at 2.94 Å"], "bader_charges_from_the_first_layer_up_e": [0.77, 0.07, -0.03], "Hirshfeld_moments_from_the_first_layer_up_muB": [-0.06, -0.02, 0.36], "top_layer's_d_band_centre_within_-10_to_8_eV_of_the_Fermi_level_eV": 0.72, "work_function_eV": 3.62, "atoms_ang": ["Au 0.000 0.000 2.000", "Au 1.450 2.050 3.450", "Au 0.000 0.000 4.900", "Au 1.450 2.050 6.351", "Au 0.000 0.000 7.811", "Au 1.450 2.050 9.255", "Au 0.000 0.000 10.717", "Au 1.450 2.050 12.163", "Au -0.001 0.000 13.625", "Au 1.455 2.050 15.093", "Au 0.025 0.000 16.590", "Nb 1.528 2.050 17.989", "Nb 3.496 4.101 19.454", "Nb 5.399 6.151 20.768"]}, "with the buried layer": {"top_atoms_ang": ["Au 0.000 0.000 13.640", "Au 1.450 2.050 15.075", "Nb 0.000 0.000 16.542", "Au 1.450 2.050 17.957"]}}, "notes_on_the_results": {"doubts": ["The program questioned the state or energy of the free atom in PBEsol (fractionally_occupied_shell) and the free atom in rev-vdW-DF2 (fractionally_occupied_shell)."]}, "run_times": ["r²SCAN+rVV10 relaxation of a bulk metal in the DFT code, 2 runs (1 atoms): 8 to 10 s each on 8 vCPUs (AMD EPYC).", "r²SCAN+rVV10 relaxation of a clean slab (11 atoms): 105 s on 16 vCPUs (AMD EPYC).", "r²SCAN+rVV10 relaxation of whole layers, with the search for lower states, in the DFT code, 16 runs (12 to 14 atoms): 299 to 3,047 s each on 8 vCPUs (AMD EPYC, AMD EPYC 9755, Intel Xeon).", "r²SCAN+rVV10 relaxation of whole layers from a shifted start, with no symmetry, in the DFT code, 4 runs (12 to 14 atoms): 140 to 570 s each on 8 vCPUs (AMD EPYC).", "PBEsol relaxation of a bulk metal in the DFT code, 2 runs (1 atoms): 7 to 8 s each on 8 vCPUs (AMD EPYC).", "PBEsol relaxation of a clean slab (11 atoms): 14 s on 16 vCPUs (AMD EPYC).", "PBEsol relaxation of whole layers, with the search for lower states, in the DFT code, 4 runs (12 to 14 atoms): 117 to 386 s each on 8 vCPUs (AMD EPYC).", "PBEsol relaxation of whole layers from a shifted start, with no symmetry, in the DFT code, 4 runs (12 to 14 atoms): 96 to 206 s each on 8 vCPUs (AMD EPYC).", "rev-vdW-DF2 relaxation of a bulk metal in the DFT code, 2 runs (1 atoms): 7 to 9 s each on 8 vCPUs (AMD EPYC).", "rev-vdW-DF2 relaxation of a clean slab (11 atoms): 14 s on 16 vCPUs (AMD EPYC).", "rev-vdW-DF2 relaxation of whole layers, with the search for lower states, in the DFT code, 4 runs (12 to 14 atoms): 133 to 516 s each on 8 vCPUs (AMD EPYC).", "rev-vdW-DF2 relaxation of whole layers from a shifted start, with no symmetry, in the DFT code, 4 runs (12 to 14 atoms): 125 to 195 s each on 8 vCPUs (AMD EPYC).", "RPBE relaxation of a bulk metal in the DFT code, 2 runs (1 atoms): 7 to 8 s each on 8 vCPUs (AMD EPYC).", "RPBE relaxation of a clean slab (11 atoms): 13 s on 16 vCPUs (AMD EPYC).", "RPBE relaxation of whole layers, with the search for lower states, in the DFT code, 4 runs (12 to 14 atoms): 127 to 383 s each on 8 vCPUs (AMD EPYC).", "RPBE relaxation of whole layers from a shifted start, with no symmetry, in the DFT code, 4 runs (12 to 14 atoms): 90 to 163 s each on 8 vCPUs (AMD EPYC).", "r²SCAN+rVV10 single point of a clean slab, with the search for lower states, in the DFT code (11 atoms): 83 s on 16 vCPUs (AMD EPYC).", "r²SCAN+rVV10 states of a free atom in the DFT code (1 atoms): 89 s on 8 vCPUs (AMD EPYC).", "PBEsol single point of a clean slab, with the search for lower states, in the DFT code (11 atoms): 58 s on 16 vCPUs (AMD EPYC).", "PBEsol states of a free atom in the DFT code (1 atoms): 28 s on 8 vCPUs (AMD EPYC).", "rev-vdW-DF2 single point of a clean slab, with the search for lower states, in the DFT code (11 atoms): 54 s on 16 vCPUs (AMD EPYC).", "rev-vdW-DF2 states of a free atom in the DFT code (1 atoms): 267 s on 8 vCPUs (AMD EPYC).", "RPBE single point of a clean slab, with the search for lower states, in the DFT code (11 atoms): 54 s on 16 vCPUs (AMD EPYC).", "RPBE states of a free atom in the DFT code (1 atoms): 17 s on 8 vCPUs (AMD EPYC)."]}